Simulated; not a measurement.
{"what": "One Ar atom of 50 eV hits Si₀.₅Ge₀.₅(100)-(2×1), with one Cl on each dimer atom, at 75° from the normal, as an ion from a plasma would", "aimed_at": "point 2 of an evenly scattered sequence, travelling at 36° from the x axis", "series": "Other records change one of the energy, the projectile, the angle, the aim and the surface.", "method": "Born–Oppenheimer dynamics on r²SCAN forces from plane-wave PAW DFT in VASP, at a cutoff of 400 eV, with the PAW files Si_GW, Ge_d, H_GW, Cl_h and Ar_GW, the Γ point, Gaussian smearing of 0.08 eV and no dipole correction. Our script moved the atoms by velocity Verlet, with a varying time step. The slab was relaxed in r²SCAN, to forces of 0.04 eV/Å, and starts at rest, with no thermal or zero-point motion. The Ar arrives as a neutral atom with 50 eV far from the surface, and stands for an ion that has been neutralised on its way in. The atoms at the slab's back are on weak springs, with friction and a mass of at least 16 daltons, so that they take up the shock as a deep solid would. Atoms over 6.3 Å to the side of the first contact have a weaker friction, which takes up what would have spread sideways, unless the projectile has touched them or they're off their sites. Spin-polarised states are tried as atoms come loose. They're also tried every 70 steps while a bond is broken. From 139 fs on, up to 32 more trials come every four steps while a recoil of B, C, N, O, S, Se, Mo or W that has been torn from its bonds has no moment, or has come back with a high spin (when a lower one is tried), and up to 20 of them every ten steps while a bond is broken and there's no spin. A torn recoil counts as loose. If a trial's state is lower, and the atom or group that gains the moment is loose, that gets the difference back as motion, having been pulled back by too high a state. Otherwise the difference is lost. Whatever comes clear of the slab is taken out of the cell, and its energy is corrected for the rest of its way by calculating it and the slab apart. The run ends 60 fs after the last atom had 1 eV or was on its way out, or at a limit of time or steps. It goes on for up to 510 fs after the hardest collision while a halogen, or a projectile heavier than He, is driven in and most of the energy is potential, since it may then rebound. This one first stopped at 338 fs, and was continued in case a displaced atom had been slow only at its turning point. If a bond has changed, an atom other than H is over 2 Å from its place, or the slab has gained or lost an atom, it's then relaxed with its back held, which is a sudden quench.", "surface": "The slab was cut from the bulk crystal, with 7 atomic layers and an H-capped back. The lowest 2 layers and their H are held. The alloy is one random arrangement, with each layer half Ge and every dimer Si–Ge, whereas Ge gathers at a real face. For this impact it was repeated sideways, to 2 times the area. The cell is Ge₅₆Si₅₆Cl₁₆H₃₂, over 245 Å², and 11.2 Å thick. Here only 64 atoms count as its back, and the rest are free.", "known_errors": "This is one trajectory, and no yield or mean. The first collision changes smoothly with the aim and the energy, but what leaves and what damage stays can change wholly with a shift of a few tenths of an Å, as a real surface's vibrations would bring. The surface is undamaged, where one under a plasma is soon disordered. The electrons stay in their ground state, so an ion's neutralisation energy and any heating of the electrons are left out. Along the part of its path that lies no more than 1 Å outside the slab, Lindhard and Scharff's formula puts the projectile's loss to them at 2.8 eV (6% of its energy), which is only a rough guide for so slow an atom. The usual cells' sizes and frictions were tested with the learned potential NEP89 and a ZBL repulsion, on 780 impacts of Ar at 25 to 75 eV on 13 surfaces, against cells of about 800 to 1,500 atoms, which for the amorphous ones were wider but no deeper. The projectile's fate was the same in 97%, and the energy that it kept differed by a mean 0.4% of the impact's. Where either cell lost an atom off its top, both lost as many in about 70%. The counts of broken bonds differed by 28% of their mean. This sort of impact hasn't been checked against measurements.", "doubts": ["Some of these results are doubtful; see the notes after them."], "depths": "Depths count down from the host's top, which is the highest atom of its own elements in the slab at rest, outside any loose molecule, and are negative above that. Bonds are judged by distance.", "first_atoms_near_the_line_of_flight_in_r²SCAN": [{"atom": "Cl", "depth_Å": -1.85, "off_the_line_by_Å": 1.85, "bonded_to": "1 Si", "its_shortest_bond_Å": 2.05, "Bader_charge_e": -0.73}, {"atom": "Cl", "depth_Å": -2.0, "off_the_line_by_Å": 1.08, "bonded_to": "1 Ge", "its_shortest_bond_Å": 2.17, "Bader_charge_e": -0.52}, {"atom": "Cl", "depth_Å": -1.9, "off_the_line_by_Å": 1.15, "bonded_to": "1 Si", "its_shortest_bond_Å": 2.05, "Bader_charge_e": -0.73}, {"atom": "Si", "depth_Å": 0.02, "off_the_line_by_Å": 1.3, "bonded_to": "2 Ge, 1 Si and 1 Cl", "its_shortest_bond_Å": 2.05, "Bader_charge_e": 0.89}], "outcome_in_r²SCAN": "The Ar is reflected, and keeps 43.10 eV (86.2% of its energy). Nothing else leaves within 596 fs. No bond is left broken or new.", "the_trajectory_in_r²SCAN": {"fs": 596, "steps": 348, "the_projectile's_greatest_depth_Å": -2.85, "its_closest_approaches_Å": {"Cl": 1.87}, "what_came_clear": [{"what": "Ar", "through": "the top", "clear_after_fs": 184, "kinetic_energy_far_away_eV": 43.1, "degrees_from_the_normal": 75, "turned_by_degrees": 34, "cost_of_the_rest_of_its_way_when_taken_out_eV": 0.01}], "greatest_kinetic_energy_of_one_of_the_slab's_atoms_eV": {"Si": {"in_the_trajectory": 0.87, "from_a_head-on_collision_of_two_free_atoms": 48.48}, "Ge": {"in_the_trajectory": 1.28, "from_a_head-on_collision_of_two_free_atoms": 45.79}, "Cl": {"in_the_trajectory": 3.53, "from_a_head-on_collision_of_two_free_atoms": 49.82}}, "where_the_energy_is_at_the_end_eV": {"the_motion_of_all_that_left": 43.1, "the_motion_of_all_that_stayed": 2.4, "potential_energy": 2.19, "taken_up_by_friction": 3.08, "lost_by_the_total's_error": -0.79}, "some_steps": {"columns": ["fs", "the projectile's depth, Å", "its kinetic energy, eV", "its nearest atom, Å", "the slab's kinetic energy, eV", "the potential energy, eV"], "rows": [[0.8, -5.38, 50.02, "Cl 3.72", 0.0, -0.02], [5.0, -5.21, 50.04, "Cl 3.42", 0.0, -0.01], [9.2, -5.04, 50.04, "Cl 3.23", 0.0, 0.01], [13.4, -4.87, 50.05, "Cl 3.16", 0.0, 0.02], [17.6, -4.7, 50.09, "Cl 3.23", 0.0, 0.0], [21.7, -4.54, 50.14, "Cl 3.43", 0.0, -0.02], [25.9, -4.37, 50.12, "Cl 3.13", 0.0, 0.02], [30.1, -4.21, 50.0, "Cl 2.84", 0.0, 0.17], [68.2, -2.99, 46.46, "Cl 2.22", 1.3, 2.52], [84.8, -2.86, 40.54, "Cl 1.87", 2.76, 7.02], [104.0, -3.16, 43.12, "Cl 2.92", 4.25, 2.99], [140.4, -4.22, 42.71, "Cl 2.70", 2.95, 4.74], [180.9, -5.74, 43.11, "Cl 3.92", 2.58, 4.49], [223.9, null, null, null, 2.62, 4.25], [559.9, null, null, null, 2.17, 2.63]]}}, "the_hardest_collision": {"about": "The step with the greatest force on the projectile, before anything had left. Its potential energy counts from the slab at rest and the projectile far away, and is a single point in each method on r²SCAN's structures. ", "fs": 84.8, "depth_Å": -2.86, "nearest_atom": "Cl", "distance_Å": 1.87, "r²SCAN_force_eV_per_Å": 16.5, "the_projectile's_kinetic_energy_eV": 40.54, "potential_energy_eV": {"r²SCAN": 7.02, "r²SCAN+rVV10": 6.88, "PBEsol": 6.34, "RPBE": 7.43}, "the_methods'_spread": "1.09 eV, which is 2% of the impact's energy"}, "starting_structure": {"about": "36 atoms at and beneath the first contact, relaxed in r²SCAN. All places are in Cartesian Å, with x and y from the aim, and z from the host's top. The line of flight crosses x = y = 0 at z = 4.03.", "cell": [[11.067, 11.067, 0.0], [-11.067, 11.067, 0.0], [0.0, 0.0, 25.2]], "r²SCAN_gap_on_these_k-points_eV": 1.31, "atoms": ["Cl 1.72 4.09 2.04", "Cl 7.24 3.93 2.00", "Cl 1.71 -1.51 1.97", "Cl 4.46 6.79 1.93", "Cl -1.05 1.18 1.90", "Cl 4.50 1.31 1.85", "Si 4.00 -3.79 0.00", "Si 4.00 7.28 0.00", "Ge 1.21 4.57 -0.01", "Si -1.53 1.69 -0.02", "Si -0.51 6.34 -0.02", "Ge 7.79 3.43 -0.04", "Ge -3.28 3.43 -0.04", "Ge 6.76 -0.94 -0.06", "Ge 2.27 -2.04 -0.06", "Si 5.00 0.79 -0.07", "Ge 0.28 2.66 -1.21", "Ge 5.81 -2.86 -1.22", "Si 3.22 -0.19 -1.25", "Ge 3.10 5.47 -1.28", "Si 0.42 -2.97 -1.30", "Si -2.45 -0.05 -1.30", "Si 5.95 2.54 -1.32", "Si -1.01 -1.51 -2.51", "Ge 1.79 1.24 -2.53", "Si 4.55 4.01 -2.58", "Si 7.29 1.24 -2.77", "Si 1.73 6.79 -2.77", "Ge 4.51 -1.50 -2.78", "Ge -1.01 4.02 -2.78", "Si 3.17 2.65 -3.93", "Ge 0.36 -0.15 -3.99", "Si 5.92 -0.12 -4.08", "Si 0.39 5.41 -4.08", "Ge 1.78 3.99 -5.36", "Ge 4.52 1.29 -5.39"]}, "notes_on_the_results": {"doubts": ["The total energy's final error, of 0.79 eV (2% of the impact's energy), is over a tenth of the little that the projectile lost."]}, "run_times": ["r²SCAN relaxation in VASP (160 atoms): 1,441 s on 32 vCPUs (AMD EPYC).", "single points of a free atom or molecule in VASP, in several spin states (r²SCAN) (1 atoms): 32 s on 16 vCPUs (AMD EPYC).", "a leg of a r²SCAN trajectory in VASP, 8 runs (161 atoms): 3,384 to 7,407 s each on 32 vCPUs (AMD EPYC).", "r²SCAN relaxation in VASP, after an impact (160 atoms): 3,631 s on 32 vCPUs (AMD EPYC).", "single points in VASP (r²SCAN, r²SCAN+rVV10, PBEsol, RPBE), 2 runs (160 to 161 atoms): 435 to 708 s each on 32 vCPUs (AMD EPYC).", "single points of a free atom or molecule in VASP, in several spin states (r²SCAN, r²SCAN+rVV10, PBEsol, RPBE) (1 atoms): 54 s on 16 vCPUs (AMD EPYC).", "r²SCAN single point in VASP, with Bader's charges by critic2 (160 atoms): 455 s on 32 vCPUs (AMD EPYC)."]}